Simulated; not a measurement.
{"film": "amorphous In–Ga oxide (In:Ga = 2:1)", "defect": "a doubly ionised oxygen vacancy", "series": "Oxygen vacancies in whole cells of amorphous In–Ga–Zn oxides, from film to film", "method": "Plane-wave PAW DFT in our DFT code, at the one k-point (¼, ¼, ¼) and at the film's own fixed lattice. r²SCAN found the structures, with the middle of a smooth cutoff at 330 eV in the searches and then at 540 eV. HSE06, DD-PBE0 and HISS are single points at those structures, at 510 eV. DD-PBE0 has 1/ε∞ = 0.259 of exact exchange, by the film's calculated ε∞, and HISS is a double range-separated hybrid. An even number of electrons was relaxed without spin, and then tested for a lower magnetic state in r²SCAN, but not in the hybrids. \"HSE06, relaxed\" has each structure converged again in HSE06. The search alone was at the k-point (½, ½, ½). A site is named by the metals about its O in the perfect film. A vacancy's site is the O's place that is left over when all O are matched to those by the least movement. The vacancy was relaxed at every O, and again with each near O halfway into it. Further starts came from a learned potential, which relaxed nine hard shakes at every O, and annealed the 16 lowest sites for 16 ps at up to 900 K. The neutral vacancy was relaxed at every O and about the lowest ionised forms, with metals drawn together, but had no anneal of its own, which may raise the level. A neutral form counts only if it keeps its electrons, though one that gives them to the conduction band may lie lower. A minimum or a hop wasn't kept if its atoms that move over 0.5 Å (16 or more, for a neutral form) form a chain across the cell, and so join their own images. A glass can relax for good when it's disturbed. So at low or limiting minima the defect was undone and the film relaxed, and any gain of over 0.05 eV was added back there, and at each minimum that is nearer to that film than to the first. That test can miss a gain, so a low site may still owe some of its depth to one. It can also find a gain that a form hadn't taken, which puts that form too high. A vacancy's O was put back in its own place and in other holes, 24 of them for the lowest sites. Hops between those minima were then tried in rounds, the likeliest to carry the flow first, by nudged elastic bands, and each saddle was converged and relaxed down both sides. It gets the lesser of their gains, and lies no lower than either. A converged elastic band also joins its own ends, at its top, and a low one that failed to was run longer, with twice the images. A band can step over a narrow saddle or a gain, or pass through a minimum or a hop that spans the cell, and so may join its ends too low. A minimum's chain across the cell was counted from the first film. But once the search had ended, up to two refused minima of charge +2 were tested further, if they lay over 0.05 eV under the lowest and had no chain as counted from a film that had relaxed for good. Each was kept if it stayed that low after more tests for a gain, and also after allowing for its change against plain vacancies in a cell four times as large. A gain that those tests found was also added back at any kept minimum that is nearer to its film than to every earlier one. The long-range barrier is the top of the lowest way that was found from a site to its own periodic image, over the cell's lowest site, without the zero-point energy. The diffusivity D is that of one defect in equilibrium on the whole periodic network, as the mean of three axes. The search aims at the lowest way in any direction, so D is often that of one channel, which repeats from cell to cell. Rates are from harmonic transition-state theory with quantum modes and no thermal expansion, times Skodje and Truhlar's tunnelling factor for a parabolic barrier. A prefactor is one saddle's rate divided by exp(−barrier/kT), so it includes the zero-point energy, which the barrier leaves out. Every method's rate has r²SCAN's prefactor, in which any other mode within 15 cm⁻¹ of zero counts as 15. The modes are the whole cell's, at the search's settings. A site's share of the time includes its vibrations' free energy, and a rate from the lowest site counts only for that site's share. Only the sites and saddles that matter most were converged at 540 eV, and have their own hybrids and modes. The rest keep the search's energies, moved as those moved on average, though a hybrid can reorder them by a few tenths of an eV. A linear fit of ours, of the hybrids' energies to interatomic distances, then picked any further minima of charge +2 that a hybrid might put under the lowest, and up to three of those were converged too. One was passed over if it lay in another relaxed film, or if its own or a neighbour's undoing showed a gain in r²SCAN, or by that fit one of over half its depth in a hybrid. No value is the fit's. It also picked saddles to converge, where their assumed heights made a hybrid's way across seem too low or too high. A step's free energy is never taken as lower than that of either end. Where unconverged minima more than halved D in that way, the weightiest were converged too. A missed hop would make D too low, and a missed deeper site too high. A real film also has rarer and deeper sites than one cell, and other defects that trap, so fewer defects should move more slowly there. A formation energy has the Fermi level at the same method's conduction edge, with the atoms at rest, counts O from ½O₂ and H from ½H₂, and has Kumagai and Oba's correction for a charge's images, as the mean over the cell's converged structures at that charge. The level is the Fermi level at which the lowest forms that were found at the two charges tie, wherever they lie in the cell. It's counted from that edge, so one in the gap is negative. D is the vacancy's, as the net flow of O that it carries, and not a tracer's. D at the edge is for the Fermi level at the conduction edge, if the ionised vacancy freely becomes the cell's lowest neutral one, which is assumed not to move. That one's hops would raise it, and a lower neutral form would lower it. It leaves out the charge +1, and the change in vibrations between those two. In, Ga and Zn count as bonded to O within 2.65, 2.35 and 2.5 Å, and to H within 2.45, 2.2 and 2.25. A bond to O is broken or made if it passes that by 0.15 Å on both sides.", "film's_making": "The film is modelled by 8 cubic, periodic and stoichiometric cells of 180 atoms, with no surface and no hydrogen of their own. A learned potential cooled each from a melt, at 10 K/ps from 1,900 to 700 K, at no pressure. r²SCAN relaxed the cells to zero pressure, though a cube keeps a shear stress of about 1 GPa, and aged them: it put a vacancy (neutral, and +2) or a proton at each O, or a hydride beside each metal atom, relaxed, undid that and relaxed again, and kept any form that was over 0.04 eV lower with no O–O or metal–metal bond. A wider search can still find lower ones. A sputtered or ALD film isn't made so, and its structure may differ.", "known_errors": "An ionised vacancy's change fills much of so small a cell, so one cell's figures are rough. In six cells of different compositions, r²SCAN's search went on with more starts at every O, about 65% more hops and a longer anneal at 1,000 K. That found a lower way across in three, by 0.10 to 0.32 eV, and moved the barrier by 0.13 eV (root mean square; 9%) and D at 300 °C by 0.9 of a decade. In 12 cells the lowest site and the two weightiest saddles were converged again in a cell eight times as large, in r²SCAN at the lower cutoff and with no new search. The heights of 19 saddles moved by 0.27 eV (root mean square; 19% of the mean barrier), and by up to 0.8, while 5 didn't converge. None of those cells was of lowered density. A minimum that is nearer to several relaxed films than to the first takes the greatest of their gains, which may be too much. At the search's own sites every method takes r²SCAN's gain, which the lowest has in about a third of the cells. Some of a site's depth in a hybrid may be a gain of the film's that r²SCAN lacks. The remaining tests were of single hops in such films. At the full cutoff and with opposite finite differences, 12 hops' r²SCAN prefactors moved by 0.08 of a decade (root mean square; 20%), but the harmonic approximation itself wasn't tested. At the same structures, 31 r²SCAN barriers differed in VASP by 0.05 eV (root mean square; 6%). Against the RPA at the same structures, 36 barriers of defects with H were on average 12% lower in r²SCAN, and 7 to 8% in HSE06 and DD-PBE0, while HISS's scattered by 12%. For 24 of bare vacancies, the root mean square difference was 5% in HSE06 and DD-PBE0, 10% in r²SCAN and 14% in HISS.", "lab_check": "We found no measured barrier or rate that is known to be this defect's, so these values are unchecked. Models of films' anneals and transistors' drift that were built on like calculations have missed their tests against measurements.", "cell": {"name": "cell 4", "atoms": "In48 Ga24 O108", "side_Å": 13.19, "film's_density_g/cm³": 6.44, "defects_per_cm³": "4e+20"}, "search": "812 relaxations and 630 tried hops gave 440 minima and 302 saddles that were kept. Of those, 4 sites and 20 tops were converged at 540 eV and kept, which in r²SCAN at 300 °C have 99% of the defect's time and 86% of the resistance. The main ones are given.", "lowest_sites": [{"site": "O 146 (InGa2)", "film's_change": {"furthest_move": "Ga by 1.06 Å", "move_over_0.5_Å": "2 Ga, 2 In and 2 O", "bonds_broken": "3 In–O and 2 Ga–O", "bonds_made": "4 In–O and 2 Ga–O"}, "over_the_lowest_eV": {"r²SCAN": 0.0, "HSE06": 0.0, "DD-PBE0": 0.01, "HISS": 0.08, "HSE06, relaxed": 0.01}, "share_of_the_defect's_time_in_r²SCAN": {"100 °C": "42%", "400 °C": "29%"}}, {"site": "O 146 (InGa2)", "film's_change": {"furthest_move": "Ga by 1.09 Å", "move_over_0.5_Å": "3 Ga, 2 In and 4 O", "bonds_broken": "3 In–O and 3 Ga–O", "bonds_made": "5 In–O and 3 Ga–O"}, "over_the_lowest_eV": {"r²SCAN": 0.02, "HSE06": 0.02, "DD-PBE0": 0.02, "HISS": 0.06, "HSE06, relaxed": 0.03}, "share_of_the_defect's_time_in_r²SCAN": {"100 °C": "17%", "400 °C": "18%"}}, {"site": "O 146 (InGa2)", "film's_change": {"furthest_move": "O by 0.87 Å", "move_over_0.5_Å": "4 O and 2 Ga", "bonds_broken": "3 In–O and 3 Ga–O", "bonds_made": "2 In–O and 2 Ga–O"}, "over_the_lowest_eV": {"r²SCAN": 0.03, "HSE06": 0.0, "DD-PBE0": 0.0, "HISS": 0.0, "HSE06, relaxed": 0.0}, "share_of_the_defect's_time_in_r²SCAN": {"100 °C": "41%", "400 °C": "51%"}}], "lowest_way_across_in_r²SCAN": {"steps": 12, "sites": "O 171 (In2Ga), O 169 (In3Ga), O 145 (In2Ga2), O 143 (In3Ga), O 79 (In2Ga), O 175 (In3Ga), O 146 (InGa2), O 152 (Ga4), O 171 (In2Ga)"}, "limiting_steps": [{"step": "the film rearranges about the defect", "top": "a saddle", "sites": ["In2Ga"], "O_moves_Å": 0.25, "film's_change": {"furthest_move": "Ga by 1.05 Å", "move_over_0.5_Å": "1 Ga and 2 In", "bonds_broken": "3 In–O and 1 Ga–O", "bonds_made": "2 In–O and 2 Ga–O"}, "moving_O's_metals": "In at 2.10 Å (5 O), In at 2.13 Å (6 O), In at 2.17 Å (6 O)", "atoms_within_3.5_Å_of_the_moving_O_xyz": "O 0.00 0.00 0.00; In 1.62 1.30 -0.34; In -0.93 -0.72 -1.78; In -1.48 1.44 0.64; Ga -0.46 -2.03 1.17; O -2.56 0.11 -0.77; O -0.27 -2.71 -0.51; O 0.12 2.77 -0.51; O 0.96 -1.65 2.25; O 1.78 1.79 1.69; O -2.03 -1.42 1.87; O -0.97 1.51 2.63; O 0.74 -0.88 -3.04; O 3.07 -0.05 -1.10; In 1.96 0.11 2.86", "imaginary_wavenumber_cm⁻¹": 110, "over_the_lowest_site_eV": {"r²SCAN": 1.45, "HSE06": 1.47, "DD-PBE0": 1.48, "HISS": 1.67, "HSE06, relaxed": 1.46}, "prefactor_from_r²SCAN's_lowest_site_THz": {"100 °C": 25.0, "200 °C": 25.0, "300 °C": 25.0, "400 °C": 25.0}, "share_of_the_network's_resistance_in_r²SCAN": {"100 °C": "56%", "400 °C": "19%"}, "sets_the_barrier_in": ["r²SCAN"]}, {"step": "O moves into the vacancy", "top": "a saddle", "sites": ["In2Ga2", "In3Ga"], "O_moves_Å": 1.58, "film's_change": {"furthest_move": "O by 1.58 Å", "move_over_0.5_Å": "8 O and 1 In", "bonds_broken": "3 In–O and 1 Ga–O", "bonds_made": "2 In–O and 1 Ga–O"}, "moving_O's_metals": "Ga at 1.80 Å (4 O), In at 2.06 Å (6 O)", "atoms_within_3.5_Å_of_the_moving_O_xyz": "O 0.00 0.00 0.00; Ga 0.13 -0.18 1.78; In -0.13 1.15 -1.70; Ga -0.37 -2.51 0.04; Ga 2.41 -0.84 -0.73; O 0.51 -1.97 1.78; O 1.16 -2.33 -1.02; O -2.04 -1.86 0.47; O 1.50 -0.19 -2.37; O 2.87 0.44 0.78; O 1.38 2.49 -1.04; O -1.46 -0.21 -2.72; O -1.43 0.22 2.89; O 1.20 0.71 2.96; O -0.88 2.58 1.89; In -2.84 -1.37 -1.43; Ga 2.63 2.24 0.31", "imaginary_wavenumber_cm⁻¹": 88, "over_the_lowest_site_eV": {"r²SCAN": 1.4, "HSE06": 1.37, "DD-PBE0": 1.38, "HISS": 1.53, "HSE06, relaxed": 1.29}, "prefactor_from_r²SCAN's_lowest_site_THz": {"100 °C": 17.0, "200 °C": 19.0, "300 °C": 19.0, "400 °C": 20.0}, "share_of_the_network's_resistance_in_r²SCAN": {"100 °C": "20%", "400 °C": "17%"}}, {"step": "O moves into the vacancy", "top": "a saddle", "sites": ["In2Ga", "In3Ga"], "O_moves_Å": 1.96, "film's_change": {"furthest_move": "O by 1.96 Å", "move_over_0.5_Å": "4 O", "bonds_broken": "6 In–O and 1 Ga–O", "bonds_made": "6 In–O"}, "moving_O's_metals": "Ga at 1.86 Å (4 O), In at 2.05 Å (6 O), In at 2.59 Å (5 O)", "atoms_within_3.5_Å_of_the_moving_O_xyz": "O 0.00 0.00 0.00; Ga 1.79 -0.36 0.36; In -1.00 1.47 -1.03; In -0.40 -0.17 2.55; In 0.28 -1.82 -1.98; O 1.72 -2.04 -0.45; O 1.64 -0.56 2.15; O -1.35 -2.49 -0.49; O 1.07 2.51 -1.20; O 2.95 0.80 -0.46; O -2.92 0.15 -1.09; O -2.25 -1.03 1.91; Ga -2.86 -1.38 0.01; O -2.29 2.28 0.41; In 2.07 1.10 -2.45; O 0.02 0.97 -3.26", "imaginary_wavenumber_cm⁻¹": 136, "over_the_lowest_site_eV": {"r²SCAN": 1.58, "HSE06": 1.75, "DD-PBE0": 1.77, "HISS": 2.06, "HSE06, relaxed": 1.73}, "prefactor_from_r²SCAN's_lowest_site_THz": {"100 °C": 92.0, "200 °C": 87.0, "300 °C": 84.0, "400 °C": 83.0}, "share_of_the_network's_resistance_in_r²SCAN": {"100 °C": "6%", "400 °C": "19%"}}, {"step": "the film rearranges about the defect", "top": "a saddle", "sites": ["In4"], "O_moves_Å": 1.17, "film's_change": {"furthest_move": "O by 1.17 Å", "move_over_0.5_Å": "2 O", "bonds_made": "1 In–O"}, "moving_O's_metals": "Ga at 1.84 Å (6 O), In at 2.04 Å (6 O), In at 2.10 Å (5 O)", "atoms_within_3.5_Å_of_the_moving_O_xyz": "O 0.00 0.00 0.00; Ga 1.58 -0.91 0.26; In -1.44 0.79 -1.22; In -0.89 -0.24 1.88; O 1.20 0.30 2.21; O -2.60 0.22 0.70; O 0.72 -2.39 1.21; O -0.38 -0.68 -2.68; Ga 1.73 1.93 1.33; O 2.94 0.43 0.26; O -1.31 2.71 -0.37; O 2.11 -2.04 -1.17; O 1.74 2.63 -0.52", "imaginary_wavenumber_cm⁻¹": 40, "over_the_lowest_site_eV": {"r²SCAN": 1.6, "HSE06": 1.42, "DD-PBE0": 1.43, "HISS": 1.42, "HSE06, relaxed": 1.39}, "prefactor_from_r²SCAN's_lowest_site_THz": {"100 °C": 2.0, "200 °C": 2.8, "300 °C": 3.3, "400 °C": 3.7}, "share_of_the_network's_resistance_in_r²SCAN": {"100 °C": "0%", "400 °C": "1%"}, "sets_the_barrier_in": ["HSE06", "DD-PBE0", "HSE06, relaxed"]}], "long-range_barrier_eV": {"r²SCAN": 1.45, "HSE06": 1.42, "DD-PBE0": 1.43, "HISS": 1.43, "HSE06, relaxed": 1.39}, "its_range_across_methods": {"eV": 0.06, "percent_of_their_mean": 4}, "that_barrier_plus_the_lowest_site's_formation_energy_eV": {"r²SCAN": 2.94, "HSE06": 2.93, "DD-PBE0": 3.62, "HISS": 3.73, "HSE06, relaxed": 3.0}, "plainly_relaxed_vacancies_over_the_lowest_site_in_r²SCAN_eV": {"least": 0.23, "median": 1.66}, "level_(+2/0)_between_the_lowest_forms,_from_the_conduction_edge_eV": {"r²SCAN": 0.79, "HSE06": 0.63, "DD-PBE0": 0.3, "HISS": 0.39, "HSE06, relaxed": 0.58}, "diffusivity": {"100 °C": {"log10_of_D_in_cm²/s": {"r²SCAN": -20.8, "HSE06": -21.1, "DD-PBE0": -21.2, "HISS": -21.7, "HSE06, relaxed": -20.7}, "range_in_decades": 1.0, "log10_of_D_at_the_edge": "the same"}, "200 °C": {"log10_of_D_in_cm²/s": {"r²SCAN": -16.7, "HSE06": -16.9, "DD-PBE0": -17.0, "HISS": -17.7, "HSE06, relaxed": -16.6}, "range_in_decades": 1.1, "log10_of_D_at_the_edge": "the same"}, "300 °C": {"log10_of_D_in_cm²/s": {"r²SCAN": -13.9, "HSE06": -14.1, "DD-PBE0": -14.3, "HISS": -15.0, "HSE06, relaxed": -13.9}, "range_in_decades": 1.1, "log10_of_D_at_the_edge": "the same"}, "400 °C": {"log10_of_D_in_cm²/s": {"r²SCAN": -12.0, "HSE06": -12.2, "DD-PBE0": -12.3, "HISS": -13.1, "HSE06, relaxed": -12.0}, "range_in_decades": 1.1, "log10_of_D_at_the_edge": "the same"}}, "Arrhenius_fit_of_D": {"activation_energy_eV": {"r²SCAN": 1.46, "HSE06": 1.47, "DD-PBE0": 1.48, "HISS": 1.43, "HSE06, relaxed": 1.46}, "log10_of_D0_in_cm²/s": {"r²SCAN": -1.0, "HSE06": -1.2, "DD-PBE0": -1.3, "HISS": -2.4, "HSE06, relaxed": -1.1}}, "notes": ["The defect was undone at 41 minima of charge +2, and gains of up to 0.24 eV were added back at 19 of all 440.", "In HISS the barrier rests on a top that has only the search's energy, moved as the others' were."], "run_times": ["rough r²SCAN relaxations of a search, in our DFT code (180 atoms): 29 s on 8 vCPUs (AMD EPYC).", "rough r²SCAN searches for saddles, from guesses or nudged elastic bands, with their descents, in our DFT code, 210 runs (179 atoms): 37 to 155 s each on one H200.", "rough r²SCAN relaxations of a search, in our DFT code, 148 runs (180 atoms): 8 to 47 s each on one H200.", "r²SCAN relaxation and single point, in our DFT code, 4 runs (179 atoms): 14 to 22 s each on one H200.", "single points in HSE06, DD-PBE0, HISS, with the search for lower states, in our DFT code, 15 runs (179 atoms): 39 to 62 s each on one H200.", "HSE06 relaxation and single point, in our DFT code, 4 runs (179 atoms): 25 to 38 s each on one H200.", "the whole cell's rough r²SCAN force constants, by finite differences, in our DFT code, 15 runs (179 atoms): 136 to 187 s each on one H200.", "r²SCAN saddle search and single point, in our DFT code, 11 runs (179 atoms): 16 to 21 s each on one H200.", "HSE06 saddle search and single point, in our DFT code, 11 runs (179 atoms): 35 to 70 s each on one H200.", "the molecule O₂ in each method, in our DFT code (2 atoms): 82 s on one H200.", "r²SCAN saddle search and single point, in our DFT code, 8 runs (179 atoms): 219 to 736 s each on 8 vCPUs (AMD EPYC, Intel Xeon).", "single points in HSE06, DD-PBE0, HISS, with the search for lower states, in our DFT code, 9 runs (179 atoms): 39 to 68 s each on one H100.", "HSE06 saddle search and single point, in our DFT code, 8 runs (179 atoms): 33 to 47 s each on one H100.", "the whole cell's rough r²SCAN force constants, by finite differences, in our DFT code, 8 runs (179 atoms): 146 to 194 s each on one H100.", "r²SCAN relaxation and single point, in our DFT code (179 atoms): 254 s on 8 vCPUs (AMD EPYC 9755).", "HSE06 relaxation and single point, in our DFT code (179 atoms): 25 s on one H100."]}